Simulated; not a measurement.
{"reaction": "Cu(acac)2 + AlI3 → Cu(acac)I + Al(acac)I2", "what": "Exchange of ligands in the gas: acac on Cu changes places with I on the Al of AlI3.", "abbreviations": {"acac": "acetylacetonate, C5H7O2"}, "about": "One reaction of two uncharged molecules in the gas. The first is a precursor for atomic layer or chemical vapour deposition, a fragment of one or the product of its earlier exchanges, and the other a co-reactant, etchant, by-product or radical that it may meet. Such reactions run where doses overlap, and are only analogues of those on a surface. The reaction was listed by rule, so the same pair may react faster in another way, and its molecules may never have been made. Each is taken as a monomer, though some, such as BH3 and many of Al's, dimerise. Formulas show which atoms are joined, and no multiple bonds.", "method": {"program": "PySCF 2.15.1, in Gaussian basis sets with density fitting. Elements beyond Kr have scalar-relativistic core potentials, and lighter ones no relativity.", "search": "The learned potential OrbMol-v2 searched each molecule's shapes, conformers and spins. It sought the path from random guesses with the bonds half made, and by drawing the free molecules together, and followed each saddle down on both sides. Isomers of one complex are taken to interconvert freely.", "structures": "The lowest few forms of each molecule and the lowest path's saddles were relaxed in ωB97X-D3(BJ), in def2-TZVP with def2-SVP on C and H. So were that path's intermediates, and the reactants' complex and the deepest one where the potential binds them by over 34 kJ/mol, in one whole spin. That functional also gave the harmonic vibrations (by finite differences), the dipoles, the Mayer bond orders and the Hirshfeld charges, whose free atoms are spherical, spin-restricted Hartree–Fock ones.", "energies": "Single points on those structures in def2-TZVPD, with no counterpoise correction. ωB97M-V is the main method, and each molecule has the spin that is lowest in it. Open shells are unrestricted, and so is a singlet saddle, pair's complex or molecule with a partly filled d shell, where ωB97X-D3(BJ) finds that lower. Those states were tested for stability only in that functional, from which the others start. The d⁰ molecules of Cr, Ru and Os were tested too, unless a doubt says otherwise, but are taken as open shells only where all four functionals prefer that by 8 kJ/mol or more, since exact exchange favours it. Other singlet molecules are restricted and untested. r²SCAN has no exact exchange, and usually puts barriers too low. Spin–orbit coupling is left out, but for the levels of free O, OH and halogen atoms, which are from separate first-order PBE0 runs in our DFT code.", "thermal_terms": "Ideal gases at 1 bar, of rigid rotors with unscaled harmonic vibrations, each in one conformer. The entropy of modes under about 100 cm⁻¹ is damped by Grimme's formula. All the methods share these terms.", "rates": "Transition-state theory from the free reactants over each saddle, with Eckart's tunnelling. That is in series with their meeting, as hard spheres 5 Å across, and with the products' parting, by detailed balance with such a meeting (or for a single product, with its falling apart at kT/h). They're forward rates, in the limit of high pressure, with any complex in a steady state. An error of 10 kJ/mol changes one eightfold at 300 °C. The shared entropies' error can be tenfold too, and isn't in the spread."}, "known_errors": ["Against measurements on small molecules, ωB97M-V missed three of our five marks. Its reaction enthalpies are off by 7 kJ/mol on average (8%) in 27 cases with no transition metal, which passed, and by 20 (24%) in 14 with one, which missed. Its 16 rates of abstraction are off threefold on average, which passed. Its 12 other rates are off twentyfold, and their changes between like cases by 106%, which missed. The worst are its only two of transition metals: Ti(NMe2)4 with NH3 is ten million times too slow, for no known reason, and Fe(CO)4 with H2, which changes spin, 20,000 times too fast. Its 20 activation energies are off by 7 kJ/mol (42%), which missed. In that order CCSD(T), which lacks that Ti case, is off by 6%, 16%, elevenfold, eightfold and 21%. Four more cases have no calculated rate. Nearly all the rates are of silanes and germanes, and none is of Mo, W, Ru, Rh or Ir, nor of an exchange between centres, a silylation, an addition to an oxo or a transfer of O.", "In 47 random cases with a rate, most of them small, a separate search from other random starts gave one over ten times higher in 1 (2%), by 300,000 times, and over ten times lower in 2.", "DFT refines only the potential's lowest saddle for a stage, unless that fails. "], "molecules": {"Cu(acac)2": {"spin": "doublet", "reacting_bonds": ["Cu–O 1.92 Å, order 0.58; summed over that group's 2 donor atoms, 1.16"], "charges_e": ["Cu +0.65"], "dipole_D": 0.0, "symmetry_number": 4}, "AlI3": {"spin": "singlet", "reacting_bonds": ["Al–I 2.43 Å, order 1.29"], "charges_e": ["Al +0.35"], "dipole_D": 0.01, "symmetry_number": 6}, "Cu(acac)I": {"spin": "doublet", "reacting_bonds": ["Cu–I 2.40 Å, order 1.16"], "charges_e": ["Cu +0.54"], "dipole_D": 6.38, "symmetry_number": 2}, "Al(acac)I2": {"spin": "singlet", "reacting_bonds": ["Al–O 1.80 Å, order 0.80; summed over that group's 2 donor atoms, 1.59"], "charges_e": ["Al +0.38"], "dipole_D": 7.44, "symmetry_number": 2}}, "reaction_enthalpy_at_298_K_kJ_mol": {"ωB97M-V": -144.5, "PW6B95-D3(BJ)": -145.5, "PBE0-D3(BJ)": -144.5, "r²SCAN-D4": -151.3, "range": "6.8 kJ/mol, 5% of their mean size", "signs": "agree"}, "of_which_zero_point_kJ_mol": 2.1, "reaction_entropy_at_298_K_J_mol_K": 9.8, "ωB97M-V_reaction_free_energy_at_1_bar_kJ_mol": {"100 °C": -148.1, "200 °C": -149.1, "300 °C": -149.9, "400 °C": -150.8}, "paths": [{"whole_spin": "doublet", "tries": 88, "path": "The lowest found. A lower one may exist.", "stages": [{"no_barrier": "On the potential the free reactants can fall together into the products' complex with no barrier. ωB97X-D3(BJ) single points at 23 places on that approach, from +5 to -204 kJ/mol over those molecules in their lowest spins, show none over 4 kJ/mol, though one between two of them wouldn't show, and that functional and basis tend to bind more than ωB97M-V does."}], "lowest_complexes_found": [{"what": "the products' complex", "enthalpy_over_the_free_reactants_at_298_K_kJ_mol": {"ωB97M-V": -191.6, "PW6B95-D3(BJ)": -190.5, "PBE0-D3(BJ)": -189.1, "r²SCAN-D4": -189.0, "range": "2.6 kJ/mol, 1% of their mean size", "signs": "agree"}, "entropy_at_298_K_J_mol_K": -174.1, "parting": ["Cu–O 3.64 Å, order 0.00", "Al–I 4.35 Å, order 0.02"], "forming": ["Cu–I 2.46 Å, order 0.98", "Al–O 1.79 Å, order 0.85; summed over that group's 2 donor atoms, 1.70"], "other_bonds_between_the_two": ["Cu–I 2.83 Å, order 0.33"], "charge_on_the_first_reactants_atoms_e": 0.29, "spin_on_them": 0.87}, {"what": "the reactants' complex", "enthalpy_over_the_free_reactants_at_298_K_kJ_mol": {"ωB97M-V": -160.0, "PW6B95-D3(BJ)": -156.0, "PBE0-D3(BJ)": -153.0, "r²SCAN-D4": -145.7, "range": "14.3 kJ/mol, 9% of their mean size", "signs": "agree"}, "entropy_at_298_K_J_mol_K": -185.7, "parting": ["Cu–O 1.98 Å, order 0.51; summed over that group's 2 donor atoms, 0.84", "Al–I 2.51 Å, order 0.98"], "forming": ["Cu–I 2.93 Å, order 0.25", "Al–O 1.83 Å, order 0.65"], "charge_on_the_first_reactants_atoms_e": 0.3, "spin_on_them": 1.0}]}], "rates": {"no_saddle": "The methods enter only by the reaction's free energy, so their agreement says nothing of the rate's error.", "°C": [100, 200, 300, 400], "log10_rate_constant_cm3_per_molecule_and_s": {"hard spheres": [-9.8, -9.7, -9.7, -9.6]}, "ωB97M-V_log10_chance_per_collision": [0.0, 0.0, 0.0, 0.0], "ωB97M-V_limited_at_300_°C_by": "the reactants' meeting, so this is only a ceiling, and the need to line up can make the real rate far lower"}, "run_times": ["search over shapes, conformers and spins, with the learned potential OrbMol-v2 (29 atoms): 70 s on 16 vCPUs (Intel Xeon).", "ωB97X-D3(BJ) relaxations and vibrations, and single points in four functionals, in PySCF (29 atoms): 5,651 s on 16 vCPUs (AMD EPYC).", "search over shapes, conformers and spins, with the learned potential OrbMol-v2, 3 runs (4 to 17 atoms): 13 to 46 s each on 4 vCPUs (AMD EPYC, Intel Xeon).", "ωB97X-D3(BJ) relaxations and vibrations, and single points in four functionals, in PySCF, 3 runs (4 to 17 atoms): 127 to 2,967 s each on 8 vCPUs (AMD EPYC).", "search for a reaction's path, with the learned potential OrbMol-v2 (33 atoms): 1,607 s on 16 vCPUs (AMD EPYC).", "ωB97X-D3(BJ) single points along a path, in PySCF (33 atoms): 9,569 s on 32 vCPUs (AMD EPYC).", "ωB97X-D3(BJ) relaxation of a complex, its vibrations, and single points in four functionals, in PySCF, 2 runs (33 atoms): 23,278 to 25,704 s each on 32 vCPUs (AMD EPYC)."]}